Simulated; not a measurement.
{"property": "segregation of a dopant, solute or vacancy to a planar fault", "host": "GaN", "host_structure": "zinc-blende", "fault": "intrinsic stacking fault on (1 1 1)", "guest": "Sb on a site of Ga, neutral", "series": ["Guests on sites of Ga at the intrinsic stacking fault on (1 1 1) in zinc-blende GaN"], "definition": "A segregation energy is that of the cell with the guest at a site, less that with it at the reference, 10.1 Å from the fault's middle. A negative one means that the fault binds the guest. The record is for this charge alone, which needn't be the stable one.", "method": "r²SCAN, with plane waves and PAW, in a fixed periodic cell of 192 sites, in which the faults lie 21 Å apart and the guest 11.0 Å from its images. The learned potential PET-MAD, which knows no charge, relaxed 24 starts, with the guest or its neighbours pushed off each site. r²SCAN relaxed every atom, from each ideal site, and from six pushes of the guest or a neighbour, shaken and without symmetry. The plane waves faded out smoothly about a cutoff of 510 eV, with Gaussian smearing of 0.01 eV, and energies are taken to zero width. The k-mesh was 2×2×1, shifted off Γ. The DFT code's search for lower electronic states ran on each final structure, and included magnetic ones. HSE06 and PBEsol repeated the main sites as single points on r²SCAN's structures, at 480 and 480 eV. The structures were scaled by 1.000 for PBEsol, which brings the pure host to that functional's own volume. There is no spin–orbit coupling, and no vibration or temperature. Neighbours are listed out to 2.38 Å, or to 1.22 times the nearest one's distance if that is more.", "known_errors": "No segregation energy has been checked against a measurement. Wider or longer cells moved ten guests' energies by 0.003 eV (3%) on average, and at most by 0.019. A search with about three times the starts, and harder shakes, changed one of 32 cases drawn at random by over 0.01 eV: an interstitial H, by 0.08. None of those guests had a lone pair.", "segregation_energy_on_the_site_nearest_the_fault's_middle_eV": {"r2SCAN": 0.058, "HSE06": 0.094, "PBEsol": 0.023}, "agreement": "The methods agree on the sign. They span 0.071, or 122% of their mean size.", "lowest_site_near_the_fault": {"height_ang": 2.92, "segregation_energy_eV": {"r2SCAN": -0.011, "HSE06": 0.001, "PBEsol": -0.026}}, "sites": [{"height_ang": 0.32, "segregation_energy_eV": {"r2SCAN": 0.058, "HSE06": 0.094, "PBEsol": 0.023}, "r2SCAN": {"without_the_guest": {"stacking": "hexagonal", "neighbours_ang": "4 N at 1.947", "bader_charge_e": 1.67}, "neighbours_ang": "1 N at 2.131, 1 N at 2.195, 2 N at 2.205", "move_off_the_site_ang": 0.23, "bader_charge_e": 1.59, "gap_on_a_mesh_that_misses_the_band_edges_eV": 0.9}}, {"height_ang": -2.27, "segregation_energy_eV": {"r2SCAN": 0.089, "HSE06": 0.113, "PBEsol": 0.067}, "r2SCAN": {"without_the_guest": {"stacking": "hexagonal", "neighbours_ang": "4 N at 1.948", "bader_charge_e": 1.66}, "neighbours_ang": "1 N at 2.136, 2 N at 2.174, 1 N at 2.208", "move_off_the_site_ang": 0.26, "bader_charge_e": 1.59, "gap_on_a_mesh_that_misses_the_band_edges_eV": 0.96}}, {"height_ang": 2.92, "segregation_energy_eV": {"r2SCAN": -0.011, "HSE06": 0.001, "PBEsol": -0.026}, "r2SCAN": {"without_the_guest": {"stacking": "cubic", "neighbours_ang": "4 N at 1.947", "bader_charge_e": 1.66}, "neighbours_ang": "1 N at 2.133, 3 N at 2.183", "move_off_the_site_ang": 0.27, "bader_charge_e": 1.6, "gap_on_a_mesh_that_misses_the_band_edges_eV": 0.89}}, {"height_ang": -4.87, "segregation_energy_eV": {"r2SCAN": 0.003}, "r2SCAN": {"without_the_guest": {"stacking": "cubic", "neighbours_ang": "4 N at 1.948", "bader_charge_e": 1.66}, "neighbours_ang": "1 N at 2.140, 2 N at 2.158, 1 N at 2.187", "move_off_the_site_ang": 0.29, "bader_charge_e": 1.59, "gap_on_a_mesh_that_misses_the_band_edges_eV": 1.04}}, {"height_ang": 8.11, "segregation_energy_eV": {"r2SCAN": 0.0}, "r2SCAN": {"without_the_guest": {"stacking": "cubic", "neighbours_ang": "4 N at 1.948", "bader_charge_e": 1.66}, "neighbours_ang": "1 N at 2.141, 2 N at 2.156, 1 N at 2.172", "move_off_the_site_ang": 0.3, "bader_charge_e": 1.6, "gap_on_a_mesh_that_misses_the_band_edges_eV": 0.97}}, {"height_ang": -10.06, "role": "the reference", "stands_at_eV": 0.0, "r2SCAN": {"without_the_guest": {"stacking": "cubic", "neighbours_ang": "4 N at 1.948", "bader_charge_e": 1.66}, "neighbours_ang": "1 N at 2.141, 2 N at 2.156, 1 N at 2.172", "move_off_the_site_ang": 0.3, "bader_charge_e": 1.6, "gap_on_a_mesh_that_misses_the_band_edges_eV": 1.03}}], "change_in_the_fault's_energy_for_each_percent_of_those_sites_mJ_per_m2": {"about": "It's an estimate for dilute guests spread at random, with no segregation. One part sums the energies on the 4 atomic planes of Ga nearest the fault, and is uncertain by about 0.4, from the reference alone. The other is from the fault's own stress, as each per cent changes the lattice by +0.156%, taken as alike along all axes.", "r2SCAN": 2.2, "its_parts": {"from_the_sites": 2.5, "from_the_lattice": -0.3}}, "relaxation_volume_at_the_reference_from_the_cell's_pressure_r2SCAN_ang3": 10.6, "clean_fault_r2SCAN": {"energy_mJ_per_m2": -52.3, "expansion_along_the_normal_ang": -0.007, "volume_for_each_site_ang3": 11.38}, "perfect_crystal_r2SCAN": {"space_group": "F-43m (216)", "unstrained_cell_to_which_the_indices_refer": {"a_ang": 4.499, "b_ang": 4.499, "c_ang": 4.499, "alpha": 90.0, "beta": 90.0, "gamma": 90.0}, "bulk_modulus_at_fixed_shape_and_sites_GPa": 196, "unstrained_gap_eV": 2.18}, "structures_r2SCAN": {"about": "The atoms are those nearest the guest, in Å from it, with z along the fault's normal.", "cell_ang": [[9.543, -5.51, 0.0], [0.0, 11.019, 0.0], [0.0, 0.0, 20.771]], "at_a_height_of_0.32_ang": ["Sb 0.000 0.000 0.000", "N -1.743 -1.007 -0.700", "N -0.267 -0.154 2.173", "N -0.253 2.012 -0.866", "N 1.617 -1.225 -0.867", "Ga 1.397 2.683 -0.081", "Ga 3.022 -0.131 -0.081", "Ga 1.398 -1.057 2.599", "Ga -0.216 1.740 2.600", "Ga 1.450 -2.947 -0.074", "Ga -1.827 2.729 -0.074", "Ga -0.195 1.794 -2.754", "Ga 1.456 -1.066 -2.754", "N -0.160 -0.092 -3.310", "Ga -1.754 -1.013 -2.676", "Ga -1.767 -2.869 -0.047", "Ga -3.368 -0.096 -0.047", "Ga -1.857 -1.072 2.629", "N 1.369 2.635 1.881", "N 2.967 -0.132 1.881", "N 2.983 1.722 -0.724"], "at_the_reference": ["Sb 0.000 0.000 0.000", "N 0.000 -2.017 -0.720", "N 1.838 0.680 -0.901", "N -1.838 0.680 -0.900", "N 0.000 -0.407 2.133", "Ga 0.000 1.532 2.524", "Ga 1.607 2.481 -0.113", "Ga -1.607 2.481 -0.113", "Ga 3.278 -0.299 -0.116", "Ga -3.278 -0.299 -0.116", "Ga 1.639 -1.266 2.581", "Ga -1.640 -1.266 2.581", "Ga 1.645 0.661 -2.800", "Ga -1.645 0.660 -2.800", "Ga -1.603 -3.010 -0.086", "Ga 1.603 -3.010 -0.086", "Ga 0.000 -2.072 -2.714", "N 1.596 2.450 1.850", "N -1.596 2.450 1.850", "N 0.000 3.396 -0.762"]}, "run_times": ["r²SCAN relaxation of the perfect crystal, in the DFT code (2 atoms): 8 s on 8 vCPUs (AMD EPYC).", "r²SCAN relaxation of a fault, with single points of it and of the perfect crystal, in the DFT code (16 atoms): 32 s on 16 vCPUs (AMD EPYC).", "a search of a guest's sites and forms on the learned potential PET-MAD (192 atoms): 126 s on 16 vCPUs (AMD EPYC).", "r²SCAN runs of the wide cell without a guest, in the DFT code, 2 runs (192 atoms): 12 to 72 s each on 16 vCPUs (AMD EPYC).", "r²SCAN relaxation and single point of a guest at one site, in the DFT code, 42 runs (192 atoms): 207 to 476 s each on 16 vCPUs (AMD EPYC).", "HSE06 single points on r²SCAN's structures, in the DFT code (192 atoms): 70 s on one H100.", "PBEsol search for the perfect crystal's volume, in the DFT code (2 atoms): 4 s on 8 vCPUs (AMD EPYC).", "PBEsol single points on r²SCAN's structures, in the DFT code, 4 runs (192 atoms): 124 to 400 s each on 16 vCPUs (AMD EPYC, AMD EPYC 9755)."]}